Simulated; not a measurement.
{"material": "P-4m2 AlInP₂(100) [zincblende (110)] on Cm AlGa₃N₄(010) [wurtzite (11-20)]", "family": "junctions of semiconductors and insulators", "design": {"substrate": "AlGa3N4", "film": "AlInP2", "fit": 1}, "method": "One abrupt interface between two stoichiometric slabs in vacuum, at 0 K, with the film strained to the substrate. Indices are on the axes of each space group's standard setting. Each crystal was relaxed beforehand in r²SCAN+rVV10 in VASP. The learned potential PET-MAD ranked its faces and endings, and with D3 chose the arrangement, and but for magnetic metals and some other magnets set the film's thinning and inner displacements and each slab's far face, which DFT holds as they are. r²SCAN+rVV10 in our DFT code (PAW, 480 eV, dipole correction) relaxed up to 6 Å on each side of the interface, and the same atoms of each slab alone, for up to three pairs of endings. The values are those of the pair with the highest work of separation less the cost of its two cuts, which is the potential's less what the bare slabs gain in DFT. Band edges are those of the unstrained bulk crystals in HSE06, plus any spin–orbit shift from r²SCAN in VASP, lined up by the atoms' potentials in each slab's middle, and followed to the interface along any field there.", "check_against_measurements": {"summary": "The valence offsets were compared with published measurements on 103 pairs, whatever face was measured, and the conduction offsets on 40, many of them derived from measured gaps. They were 0.91 and 0.93 eV off (root mean square). Half of the valence offsets were within 0.38 eV, but 19 missed by over 1 eV, and the worst by 3.9 eV. Sorted afterwards, those with a face that is said to be made neutral by a partly filled plane, or with a warning of a field, did no better than predicting no change, and those with a gap of over 6 eV were about 1.2 eV off. The work and the dipole are unchecked. About a fifth of the library was added after this comparison: most of its magnets, ordered alloys and semimetals, every crystal of over 24 atoms, and those with Pr, Nd or a noble gas.", "properties": {"valence offset": {"bar": "missed, with a mean error in a change of 0.92 eV, against a bar of 0.35 and 1.76 for predicting no change", "least_change_taken_as_resolved": "0.95 eV"}, "conduction offset": {"bar": "missed, with a mean error in a change of 0.70 eV, against a bar of 0.35 and 1.42 for predicting no change", "least_change_taken_as_resolved": "0.95 eV"}}}, "known_limit": "Our DFT code often warns that a k-mesh, which is shifted off Γ, lacks the crystal's symmetry. For 107 bulk crystals with that warning, the HSE06 gaps were within 0.1 eV of VASP's. Its effect on the slabs is untested.", "warnings": ["Under this face, AlInP₂'s ordered cell has planes with unlike shares of In and Al, where a random alloy's are alike. So its bare levels and the values belong to this ordering and ending, and needn't be the alloy's.", "AlGa₃N₄ is a small ordered cell, which stands for a crystal whose mixed atoms are usually disordered. Its gap and band edges may differ from a random one's by a few tenths of an eV.", "AlInP₂ is a small ordered cell, which stands for a crystal whose mixed atoms are usually disordered. Its gap and band edges may differ from a random one's by a few tenths of an eV.", "Nothing tests how far the two crystals would react in time, or whether this interface could be grown. Other faces, endings or oxygen contents can give very different values."], "caution": "Some of these results are doubtful; see the notes after them.", "substrate": {"formula": "AlGa3N4", "space_group": "Cm", "lattice_lengths_A": [11.642, 3.161, 5.475], "face": "(010)", "cells_in_the_ending": 1, "outer_planes_before_relaxing": "AlGa₃N₄, AlGa₃N₄ at 1.6 Å", "on_the_relaxed_bare_face": "each element's outermost atom lies at a depth of 0.0 Å for N, 0.2 Å for Ga and 0.3 Å for Al", "hse06_gap_eV": 3.73, "r2scan_rvv10_gap_without_spin_orbit_coupling_eV": 2.87, "spin_orbit_coupling_included": true, "bare_ionisation_energy_eV": 6.68, "bare_electron_affinity_eV": 2.95}, "film": {"formula": "AlInP2", "space_group": "P-4m2", "lattice_lengths_A": [4.0, 4.0, 5.688], "face": "(100)", "cells_in_the_ending": 1, "outer_planes_before_relaxing": "AlP, InP at 2.0 Å", "on_the_relaxed_bare_face": "each element's outermost atom lies at a depth of 0.0 Å for P, 0.7 Å for Al and 2.2 Å for In", "note": "The lattice lengths are the unstrained crystal's, and the bare levels the strained film's.", "hse06_gap_eV": 2.19, "r2scan_rvv10_gap_without_spin_orbit_coupling_eV": 1.84, "spin_orbit_coupling_included": true, "bare_ionisation_energy_eV": 5.95, "bare_electron_affinity_eV": 3.76}, "fit": "5 cells of AlInP₂(100) on 2 of AlGa₃N₄(010), with [001] along [001], in 112.5 Å² and 292 atoms; the film is strained by +2.8% and −3.7% in the plane and +1.1% along its normal", "values": {"valence_offset_eV": 1.36, "conduction_offset_eV": -0.18, "work_of_separation_J_per_m2": 1.58, "shortest_distance_across_A": 1.8, "interface_dipole_eV": 0.62, "alignment": "straddling (type I), with the lower conduction edge in AlInP₂ and the higher valence edge in AlInP₂"}, "standard_errors": {}, "definitions": {"valence_offset_eV": "The film's valence edge less the substrate's.", "conduction_offset_eV": "The film's conduction edge less the substrate's.", "work_of_separation_J_per_m2": "The energy to part the interface into two relaxed slabs, with the film still strained.", "shortest_distance_across_A": "The shortest distance between an atom of the substrate and one of the film.", "interface_dipole_eV": "How far joining raises the film's levels against the substrate's, from where a common vacuum level puts them."}, "search": ["the learned potential PET-MAD, with D3's dispersion, relaxed 32 placings of 2 pairs of endings, and has a work of separation of 1.58 J/m² for this one", "AlGa₃N₄ ends, before relaxing and in one cell of its face, in AlGa₃N₄, AlGa₃N₄ at 1.6 Å", "AlInP₂ ends, before relaxing and in one cell of its face, in AlP, InP at 2.0 Å", "AlGa₃N₄'s indices are on its ordered cell's axes, and its (010) is the (11-20) face of its parent wurtzite", "AlInP₂'s indices are on its ordered cell's axes, and its (100) is the (110) face of its parent zincblende"], "other_endings": ["in the same DFT with AlInP₂ ending in InP, AlP at 2.0 Å, which ranks 0.50 J/m² behind: valence offset +1.14 eV, conduction offset −0.41 eV, dipole +0.19 eV and work of separation 1.07 J/m², with a bare ionisation energy of 5.74 eV for AlInP₂ and P–N nearest across (its joined cell's furthest atom, of P, moved 0.71 Å)"], "bonding": "shortest distance across 1.80 Å (P–N, the film's atom first); contacts within 1.17 times their covalent radii and 0.7 Å of both atoms' shortest: P–N 1.8 per nm² at 1.80–1.83 Å, Al–N 4.4 per nm² at 1.86–1.93 Å, P–Ga 1.8 per nm² at 2.30–2.36 Å, P–Al 1.8 per nm² at 2.34–2.38 Å, Al–Ga 0.9 per nm² at 2.51 Å", "structure": {"cell_A": [[5.475, 0.0, 0.0], [0.002, 20.548, 0.0], [0.0, 0.0, 51.2]], "symbols": "Ga Ga Ga Al N N N N Ga Ga Ga Al N N N N Ga Ga Ga Al N N N N Ga Ga Ga Al N N N N Ga Ga Ga Al N N N N Ga Ga Ga Al N N N N Ga Ga Ga Al N N N N Ga Ga Ga Al N N N N Ga Ga Ga Al N N N N Ga Ga Ga Al N N N N Ga Ga Ga Al N N N N Ga Ga Ga Al N N N N Ga Ga Ga Al N N N N Ga Ga Ga Al N N N N Ga Ga Ga Al N N N N Ga Ga Ga Al N N N N Ga Ga Ga Al N N N N Ga Ga Ga Al N N N N Ga Ga Ga Al N N N N Ga Ga Ga Al N N N N Ga Ga Ga Al N N N N Ga Ga Ga Al N N N N Ga Ga Ga Al N N N N Ga Ga Ga Al N N N N In P Al P In P Al P In P Al P In P Al P In P Al P In P Al P In P Al P In P Al P In P Al P In P Al P In P Al P In P Al P In P Al P In P Al P In P Al P In P Al P In P Al P In P Al P In P Al P In P Al P In P Al P In P Al P In P Al P In P Al P In P Al P", "substrate_atoms": 192, "positions_from_the_learned_potential_A": [[2.54, 5.03, 7.14], [1.08, 2.45, 7.16], [2.56, 20.45, 7.14], [1.09, 7.61, 7.18], [2.76, 3.22, 7.0], [0.88, 0.65, 6.89], [2.71, 8.36, 6.95], [0.9, 5.85, 6.94], [5.45, 10.28, 8.46], [3.67, 7.72, 8.47], [5.46, 5.15, 8.46], [3.66, 2.59, 8.49], [0.04, 8.32, 8.53], [3.65, 5.78, 8.5], [5.44, 3.2, 8.51], [3.65, 0.69, 8.5], [2.73, 5.14, 10.11], [0.92, 2.58, 10.12], [2.74, 0.01, 10.12], [0.92, 7.72, 10.12], [2.78, 3.17, 10.1], [0.9, 0.63, 10.08], [2.71, 8.34, 10.09], [0.91, 5.81, 10.09], [5.48, 10.27, 11.68], [3.65, 7.72, 11.68], [0.01, 5.16, 11.68], [3.65, 2.59, 11.68], [0.04, 8.31, 11.68], [3.65, 5.77, 11.68], [5.44, 3.21, 11.68], [3.66, 0.69, 11.68], [2.74, 5.14, 13.26], [0.91, 2.58, 13.26], [2.75, 0.02, 13.26], [0.92, 7.72, 13.26], [2.78, 3.17, 13.26], [0.91, 0.64, 13.26], [2.7, 8.34, 13.26], [0.92, 5.83, 13.26], [5.48, 10.27, 14.84], [3.65, 7.72, 14.84], [0.01, 5.16, 14.84], [3.65, 2.59, 14.84], [0.04, 8.31, 14.84], [3.65, 5.77, 14.84], [5.44, 3.21, 14.84], [3.66, 0.69, 14.84], [2.74, 5.14, 16.42], [0.91, 2.58, 16.42], [2.75, 0.02, 16.42], [0.92, 7.72, 16.42], [2.78, 3.17, 16.42], [0.91, 0.64, 16.42], [2.7, 8.34, 16.42], [0.92, 5.83, 16.42], [5.48, 10.27, 18.0], [3.65, 7.72, 18.0], [0.01, 5.16, 18.0], [3.65, 2.59, 18.0], [0.04, 8.31, 18.0], [3.65, 5.77, 18.0], [5.44, 3.21, 18.0], [3.66, 0.69, 18.0], [2.76, 5.14, 19.57], [0.93, 2.59, 19.58], [2.74, 0.02, 19.55], [0.92, 7.71, 19.58], [2.79, 3.18, 19.58], [0.92, 0.64, 19.57], [2.7, 8.35, 19.6], [0.94, 5.82, 19.57], [5.43, 10.26, 21.12], [3.64, 7.72, 21.18], [0.07, 5.17, 21.17], [3.69, 2.57, 21.13], [0.04, 8.32, 21.2], [3.72, 5.79, 21.11], [0.01, 3.2, 21.21], [3.67, 0.67, 21.11], [2.9, 5.13, 22.73], [0.99, 2.54, 22.77], [2.77, 20.52, 22.66], [0.91, 7.74, 22.79], [2.83, 3.17, 22.71], [0.94, 0.6, 22.71], [2.69, 8.39, 22.8], [1.09, 5.85, 22.72], [5.26, 10.36, 24.18], [3.6, 7.56, 24.35], [0.23, 5.17, 24.28], [3.78, 2.57, 24.2], [5.39, 8.49, 24.35], [3.99, 5.76, 24.11], [0.06, 3.21, 24.44], [3.72, 0.67, 24.2], [2.54, 15.3, 7.14], [1.08, 12.72, 7.16], [2.56, 10.17, 7.14], [1.09, 17.89, 7.18], [2.76, 13.49, 7.0], [0.88, 10.92, 6.89], [2.71, 18.64, 6.95], [0.9, 16.13, 6.94], [5.45, 0.0, 8.46], [3.67, 17.99, 8.47], [5.46, 15.43, 8.46], [3.67, 12.86, 8.49], [0.04, 18.6, 8.53], [3.65, 16.06, 8.5], [5.44, 13.48, 8.51], [3.65, 10.96, 8.5], [2.73, 15.41, 10.11], [0.92, 12.86, 10.12], [2.74, 10.29, 10.12], [0.92, 17.99, 10.12], [2.78, 13.45, 10.1], [0.9, 10.91, 10.08], [2.71, 18.61, 10.09], [0.91, 16.09, 10.09], [5.48, 20.55, 11.68], [3.65, 17.99, 11.68], [0.01, 15.43, 11.68], [3.65, 12.86, 11.68], [0.04, 18.59, 11.68], [3.65, 16.05, 11.68], [5.44, 13.48, 11.68], [3.66, 10.96, 11.68], [2.74, 15.41, 13.26], [0.92, 12.86, 13.26], [2.75, 10.29, 13.26], [0.92, 18.0, 13.26], [2.78, 13.45, 13.26], [0.91, 10.91, 13.26], [2.7, 18.62, 13.26], [0.92, 16.1, 13.26], [5.48, 20.55, 14.84], [3.65, 17.99, 14.84], [0.01, 15.43, 14.84], [3.65, 12.86, 14.84], [0.04, 18.59, 14.84], [3.65, 16.05, 14.84], [5.44, 13.48, 14.84], [3.66, 10.96, 14.84], [2.74, 15.41, 16.42], [0.92, 12.86, 16.42], [2.75, 10.29, 16.42], [0.92, 18.0, 16.42], [2.78, 13.45, 16.42], [0.91, 10.91, 16.42], [2.7, 18.62, 16.42], [0.92, 16.1, 16.42], [5.48, 20.55, 18.0], [3.65, 17.99, 18.0], [0.01, 15.43, 18.0], [3.65, 12.86, 18.0], [0.04, 18.59, 18.0], [3.65, 16.05, 18.0], [5.44, 13.48, 18.0], [3.66, 10.96, 18.0], [2.72, 15.41, 19.55], [0.91, 12.86, 19.55], [2.73, 10.29, 19.56], [0.91, 18.0, 19.57], [2.77, 13.45, 19.57], [0.9, 10.92, 19.59], [2.69, 18.61, 19.57], [0.91, 16.1, 19.58], [0.0, 20.54, 21.14], [3.64, 17.99, 21.13], [5.45, 15.43, 21.13], [3.66, 12.86, 21.11], [0.02, 18.58, 21.15], [3.63, 16.05, 21.14], [5.43, 13.48, 21.14], [3.62, 10.97, 21.19], [2.67, 15.43, 22.67], [0.94, 12.92, 22.69], [2.65, 10.31, 22.71], [0.86, 17.97, 22.72], [2.79, 13.47, 22.68], [0.83, 10.98, 22.74], [2.66, 18.55, 22.73], [0.86, 16.07, 22.72], [0.07, 20.52, 24.4], [3.56, 17.96, 24.34], [0.08, 15.52, 24.45], [3.73, 13.04, 24.24], [5.42, 18.51, 24.31], [3.46, 15.9, 24.38], [0.05, 13.48, 24.32], [3.49, 11.14, 24.41], [4.23, 19.14, 43.76], [0.04, 0.64, 44.31], [1.1, 0.64, 42.19], [2.33, 19.14, 42.14], [3.84, 19.14, 40.09], [5.33, 0.64, 40.13], [1.08, 0.64, 38.1], [2.3, 19.13, 38.1], [3.82, 19.14, 36.08], [5.3, 0.65, 36.08], [1.08, 0.64, 34.05], [2.3, 19.13, 34.05], [3.82, 19.14, 32.03], [5.3, 0.65, 32.03], [1.05, 0.66, 30.02], [2.31, 19.18, 30.05], [4.0, 19.27, 28.2], [5.47, 0.78, 27.93], [2.35, 0.47, 25.5], [2.54, 18.8, 26.22], [4.23, 2.7, 43.76], [0.04, 4.75, 44.31], [1.1, 4.75, 42.19], [2.33, 2.7, 42.14], [3.84, 2.7, 40.09], [5.33, 4.75, 40.13], [1.08, 4.75, 38.1], [2.3, 2.69, 38.1], [3.82, 2.7, 36.08], [5.3, 4.76, 36.08], [1.08, 4.75, 34.05], [2.3, 2.69, 34.05], [3.82, 2.7, 32.03], [5.3, 4.76, 32.03], [1.04, 4.82, 29.99], [2.16, 2.74, 30.19], [3.88, 2.67, 28.47], [5.35, 4.67, 27.93], [0.5, 2.94, 26.24], [2.72, 2.66, 26.28], [4.23, 6.81, 43.76], [0.04, 8.86, 44.31], [1.1, 8.86, 42.19], [2.33, 6.81, 42.14], [3.84, 6.81, 40.09], [5.33, 8.86, 40.13], [1.08, 8.86, 38.1], [2.3, 6.8, 38.1], [3.82, 6.81, 36.08], [5.3, 8.87, 36.08], [1.08, 8.86, 34.05], [2.3, 6.8, 34.05], [3.82, 6.81, 32.03], [5.3, 8.87, 32.03], [1.02, 8.85, 29.96], [2.32, 6.83, 29.98], [3.69, 6.63, 27.83], [5.14, 8.85, 27.96], [0.9, 8.58, 25.98], [2.03, 6.65, 25.93], [4.23, 10.92, 43.76], [0.04, 12.97, 44.31], [1.1, 12.97, 42.19], [2.33, 10.92, 42.14], [3.84, 10.92, 40.09], [5.33, 12.97, 40.13], [1.08, 12.97, 38.1], [2.3, 10.91, 38.1], [3.82, 10.92, 36.08], [5.3, 12.98, 36.08], [1.08, 12.97, 34.05], [2.3, 10.91, 34.05], [3.82, 10.92, 32.03], [5.3, 12.98, 32.03], [1.09, 12.97, 30.0], [2.28, 10.91, 29.97], [3.73, 10.96, 27.91], [5.37, 12.98, 27.92], [1.07, 13.15, 25.84], [2.27, 10.92, 25.71], [4.23, 15.03, 43.76], [0.04, 17.08, 44.31], [1.1, 17.08, 42.19], [2.33, 15.03, 42.14], [3.84, 15.03, 40.09], [5.33, 17.08, 40.13], [1.08, 17.08, 38.1], [2.3, 15.02, 38.1], [3.82, 15.03, 36.08], [5.3, 17.09, 36.08], [1.08, 17.08, 34.05], [2.3, 15.02, 34.05], [3.82, 15.03, 32.03], [5.3, 17.09, 32.03], [1.15, 17.09, 30.03], [2.34, 15.01, 29.95], [3.92, 15.1, 27.96], [5.35, 17.15, 28.07], [0.63, 17.54, 25.82], [2.91, 14.79, 25.63]], "relaxed_positions_A": [[2.54, 5.03, 7.14], [1.08, 2.45, 7.16], [2.56, 20.45, 7.14], [1.09, 7.61, 7.18], [2.76, 3.22, 7.0], [0.88, 0.65, 6.89], [2.71, 8.36, 6.95], [0.9, 5.85, 6.94], [5.45, 10.28, 8.46], [3.67, 7.72, 8.47], [5.46, 5.15, 8.46], [3.66, 2.59, 8.49], [0.04, 8.32, 8.53], [3.65, 5.78, 8.5], [5.44, 3.2, 8.51], [3.65, 0.69, 8.5], [2.73, 5.14, 10.11], [0.92, 2.58, 10.12], [2.74, 0.01, 10.12], [0.92, 7.72, 10.12], [2.78, 3.17, 10.1], [0.9, 0.63, 10.08], [2.71, 8.34, 10.09], [0.91, 5.81, 10.09], [5.48, 10.27, 11.68], [3.65, 7.72, 11.68], [0.01, 5.16, 11.68], [3.65, 2.59, 11.68], [0.04, 8.31, 11.68], [3.65, 5.77, 11.68], [5.44, 3.21, 11.68], [3.66, 0.69, 11.68], [2.74, 5.14, 13.26], [0.91, 2.58, 13.26], [2.75, 0.02, 13.26], [0.92, 7.72, 13.26], [2.78, 3.17, 13.26], [0.91, 0.64, 13.26], [2.7, 8.34, 13.26], [0.92, 5.83, 13.26], [5.48, 10.27, 14.84], [3.65, 7.72, 14.84], [0.01, 5.16, 14.84], [3.65, 2.59, 14.84], [0.04, 8.31, 14.84], [3.65, 5.77, 14.84], [5.44, 3.21, 14.84], [3.66, 0.69, 14.84], [2.74, 5.14, 16.42], [0.91, 2.58, 16.42], [2.75, 0.02, 16.42], [0.92, 7.72, 16.42], [2.78, 3.17, 16.42], [0.91, 0.64, 16.42], [2.7, 8.34, 16.42], [0.92, 5.83, 16.42], [5.48, 10.27, 18.0], [3.65, 7.72, 18.0], [0.01, 5.16, 18.0], [3.65, 2.59, 18.0], [0.04, 8.31, 18.0], [3.65, 5.77, 18.0], [5.44, 3.21, 18.0], [3.66, 0.69, 18.0], [2.76, 5.14, 19.58], [0.92, 2.59, 19.58], [2.74, 0.01, 19.55], [0.92, 7.71, 19.61], [2.78, 3.18, 19.57], [0.92, 0.64, 19.56], [2.71, 8.35, 19.6], [0.94, 5.82, 19.58], [5.45, 10.25, 21.15], [3.64, 7.71, 21.21], [0.07, 5.17, 21.21], [3.68, 2.57, 21.12], [0.04, 8.31, 21.22], [3.72, 5.78, 21.11], [-0.01, 3.2, 21.19], [3.67, 0.67, 21.1], [2.9, 5.12, 22.74], [0.96, 2.52, 22.75], [2.77, 20.52, 22.65], [0.91, 7.71, 22.85], [2.8, 3.16, 22.68], [0.94, 0.58, 22.68], [2.69, 8.38, 22.82], [1.1, 5.82, 22.76], [5.29, 10.36, 24.22], [3.62, 7.53, 24.4], [0.23, 5.08, 24.35], [3.72, 2.59, 24.18], [5.4, 8.49, 24.4], [4.03, 5.74, 24.07], [0.03, 3.13, 24.4], [3.71, 0.68, 24.15], [2.54, 15.3, 7.14], [1.08, 12.72, 7.16], [2.56, 10.17, 7.14], [1.09, 17.89, 7.18], [2.76, 13.49, 7.0], [0.88, 10.92, 6.89], [2.71, 18.64, 6.95], [0.9, 16.13, 6.94], [5.45, 0.0, 8.46], [3.67, 17.99, 8.47], [5.46, 15.43, 8.46], [3.67, 12.86, 8.49], [0.04, 18.6, 8.53], [3.65, 16.06, 8.5], [5.44, 13.48, 8.51], [3.65, 10.96, 8.5], [2.73, 15.41, 10.11], [0.92, 12.86, 10.12], [2.74, 10.29, 10.12], [0.92, 17.99, 10.12], [2.78, 13.45, 10.1], [0.9, 10.91, 10.08], [2.71, 18.61, 10.09], [0.91, 16.09, 10.09], [5.48, 20.55, 11.68], [3.65, 17.99, 11.68], [0.01, 15.43, 11.68], [3.65, 12.86, 11.68], [0.04, 18.59, 11.68], [3.65, 16.05, 11.68], [5.44, 13.48, 11.68], [3.66, 10.96, 11.68], [2.74, 15.41, 13.26], [0.92, 12.86, 13.26], [2.75, 10.29, 13.26], [0.92, 18.0, 13.26], [2.78, 13.45, 13.26], [0.91, 10.91, 13.26], [2.7, 18.62, 13.26], [0.92, 16.1, 13.26], [5.48, 20.55, 14.84], [3.65, 17.99, 14.84], [0.01, 15.43, 14.84], [3.65, 12.86, 14.84], [0.04, 18.59, 14.84], [3.65, 16.05, 14.84], [5.44, 13.48, 14.84], [3.66, 10.96, 14.84], [2.74, 15.41, 16.42], [0.92, 12.86, 16.42], [2.75, 10.29, 16.42], [0.92, 18.0, 16.42], [2.78, 13.45, 16.42], [0.91, 10.91, 16.42], [2.7, 18.62, 16.42], [0.92, 16.1, 16.42], [5.48, 20.55, 18.0], [3.65, 17.99, 18.0], [0.01, 15.43, 18.0], [3.65, 12.86, 18.0], [0.04, 18.59, 18.0], [3.65, 16.05, 18.0], [5.44, 13.48, 18.0], [3.66, 10.96, 18.0], [2.72, 15.41, 19.56], [0.91, 12.85, 19.57], [2.74, 10.28, 19.58], [0.91, 17.99, 19.57], [2.77, 13.45, 19.57], [0.9, 10.91, 19.59], [2.69, 18.61, 19.57], [0.91, 16.09, 19.57], [0.0, 20.53, 21.13], [3.64, 17.98, 21.14], [5.45, 15.43, 21.14], [3.66, 12.86, 21.13], [0.02, 18.57, 21.14], [3.62, 16.04, 21.15], [5.44, 13.48, 21.14], [3.63, 10.96, 21.2], [2.67, 15.43, 22.69], [0.95, 12.91, 22.71], [2.67, 10.3, 22.75], [0.86, 17.99, 22.73], [2.8, 13.48, 22.68], [0.85, 10.97, 22.75], [2.67, 18.56, 22.73], [0.85, 16.09, 22.71], [0.08, 20.55, 24.38], [3.57, 17.97, 24.35], [0.08, 15.56, 24.46], [3.75, 13.06, 24.26], [5.43, 18.54, 24.32], [3.48, 15.93, 24.38], [0.07, 13.52, 24.32], [3.5, 11.15, 24.43], [4.23, 19.28, 43.81], [0.03, 0.78, 44.36], [1.09, 0.78, 42.25], [2.32, 19.28, 42.2], [3.83, 19.28, 40.14], [5.32, 0.78, 40.19], [1.07, 0.78, 38.15], [2.3, 19.27, 38.15], [3.81, 19.28, 36.13], [5.29, 0.79, 36.13], [1.07, 0.78, 34.11], [2.3, 19.27, 34.11], [3.81, 19.28, 32.09], [5.29, 0.79, 32.09], [1.09, 0.83, 30.08], [2.29, 19.3, 30.1], [3.98, 19.33, 28.25], [5.37, 0.91, 28.05], [2.51, 0.46, 25.56], [2.56, 18.8, 26.25], [4.23, 2.84, 43.81], [0.03, 4.89, 44.36], [1.09, 4.89, 42.25], [2.32, 2.84, 42.2], [3.83, 2.84, 40.14], [5.32, 4.89, 40.19], [1.07, 4.89, 38.15], [2.3, 2.84, 38.15], [3.81, 2.84, 36.13], [5.29, 4.9, 36.13], [1.07, 4.89, 34.11], [2.3, 2.84, 34.11], [3.81, 2.84, 32.09], [5.29, 4.9, 32.09], [0.99, 4.97, 30.02], [2.2, 2.9, 30.19], [3.92, 2.97, 28.43], [5.44, 4.88, 27.93], [0.51, 2.13, 25.95], [2.67, 2.73, 26.27], [4.23, 6.95, 43.81], [0.03, 9.0, 44.36], [1.09, 9.0, 42.25], [2.32, 6.95, 42.2], [3.83, 6.95, 40.14], [5.32, 9.0, 40.19], [1.07, 9.0, 38.15], [2.3, 6.95, 38.15], [3.81, 6.95, 36.13], [5.29, 9.01, 36.13], [1.07, 9.0, 34.11], [2.3, 6.95, 34.11], [3.81, 6.95, 32.09], [5.29, 9.01, 32.09], [1.02, 8.98, 30.02], [2.29, 6.97, 30.06], [3.73, 6.72, 27.98], [5.14, 8.97, 28.02], [0.87, 8.58, 26.05], [2.1, 6.71, 26.02], [4.23, 11.06, 43.81], [0.03, 13.11, 44.36], [1.09, 13.11, 42.25], [2.32, 11.06, 42.2], [3.83, 11.06, 40.14], [5.32, 13.11, 40.19], [1.07, 13.11, 38.15], [2.3, 11.06, 38.15], [3.81, 11.06, 36.13], [5.29, 13.12, 36.13], [1.07, 13.11, 34.11], [2.3, 11.06, 34.11], [3.81, 11.06, 32.09], [5.29, 13.12, 32.09], [1.07, 13.09, 30.05], [2.28, 11.04, 30.03], [3.73, 11.06, 27.97], [5.36, 13.08, 27.95], [1.07, 13.24, 25.87], [2.26, 11.0, 25.76], [4.23, 15.17, 43.81], [0.03, 17.22, 44.36], [1.09, 17.22, 42.25], [2.32, 15.17, 42.2], [3.83, 15.17, 40.14], [5.32, 17.22, 40.19], [1.07, 17.22, 38.15], [2.3, 15.16, 38.15], [3.81, 15.17, 36.13], [5.29, 17.23, 36.13], [1.07, 17.22, 34.11], [2.3, 15.16, 34.11], [3.81, 15.17, 32.09], [5.29, 17.23, 32.09], [1.14, 17.2, 30.09], [2.34, 15.12, 30.0], [3.91, 15.2, 28.0], [5.36, 17.24, 28.11], [0.62, 17.57, 25.85], [2.93, 14.79, 25.67]], "largest_force_eV_per_A": 0.043}, "notes_on_the_results": {"warnings": ["The joined cell has rearranged, moving an atom of Al in AlInP₂ by 2.8 Å, and another search could end elsewhere."]}, "run_times": ["structure search with the learned potential PET-MAD and D3 (292 atoms): 820 s on 16 vCPUs (AMD EPYC).", "r²SCAN+rVV10 potentials and edges of a bulk crystal in our DFT code, 2 runs (4 to 8 atoms): 5 to 8 s each on 16 vCPUs (AMD EPYC, Intel Xeon).", "HSE06 band edges of a bulk crystal in our DFT code, 2 runs (4 to 8 atoms): 7 to 14 s each on 16 vCPUs (AMD EPYC, Intel Xeon).", "r²SCAN+rVV10 relaxation of a slab in our DFT code, 2 runs (292 atoms): 924 to 1,385 s each on 60 vCPUs (AMD EPYC, Intel Xeon).", "r²SCAN+rVV10 single point of a slab in our DFT code, 2 runs (292 atoms): 255 to 334 s each on 60 vCPUs (Intel Xeon).", "r²SCAN+rVV10 relaxation of a slab in our DFT code, 3 runs (100 to 192 atoms): 85 to 340 s each on 16 vCPUs (AMD EPYC, Intel Xeon).", "r²SCAN+rVV10 single point of a slab in our DFT code, 3 runs (100 to 192 atoms): 68 to 174 s each on 16 vCPUs (AMD EPYC, Intel Xeon)."]}